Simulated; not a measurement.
{"material": "F-43m BAs(110) on Pbcm PbO(100)", "family": "junctions of semiconductors and insulators", "design": {"substrate": "PbO", "film": "BAs", "fit": 1}, "method": "One abrupt interface between two stoichiometric slabs in vacuum, at 0 K, with the film strained to the substrate. Each crystal was relaxed beforehand in r²SCAN+rVV10 in VASP. The learned potential PET-MAD ranked its faces and endings, and with D3 chose the arrangement, and but for a ferromagnet set the film's thinning and inner displacements and each slab's far face, which DFT holds as they are. r²SCAN+rVV10 in our DFT code (PAW, 480 eV, dipole correction) relaxed up to 6 Å on each side of the interface, and the same atoms of each slab alone, for up to three pairs of endings. The values are those of the pair with the highest work of separation less what its two cuts cost in the potential. Band edges are those of the unstrained bulk crystals in HSE06, plus any spin–orbit shift from r²SCAN in VASP, lined up by the atoms' potentials in each slab's middle, and followed to the interface along any field there.", "check_against_measurements": {"summary": "The valence offsets were compared with published measurements on 103 pairs, whatever face was measured, and the conduction offsets on 40, many of them derived from measured gaps. They were 0.91 and 0.93 eV off (root mean square). Half of the valence offsets were within 0.38 eV, but 19 missed by over 1 eV, and the worst by 3.9 eV. Sorted afterwards, those with a face that is said to be made neutral by a partly filled plane, or with a warning of a field, did no better than predicting no change, and those with a gap of over 6 eV were about 1.2 eV off. The work and the dipole are unchecked. About a fifth of the library was added after this comparison: most of its magnets, ordered alloys and semimetals, every crystal of over 24 atoms, and those with Pr, Nd or a noble gas.", "properties": {"valence offset": {"bar": "missed, with a mean error in a change of 0.92 eV, against a bar of 0.35 and 1.76 for predicting no change", "least_change_taken_as_resolved": "0.95 eV"}, "conduction offset": {"bar": "missed, with a mean error in a change of 0.70 eV, against a bar of 0.35 and 1.42 for predicting no change", "least_change_taken_as_resolved": "0.95 eV"}}}, "known_limit": "Our DFT code often warns that a k-mesh, which is shifted off Γ, lacks the crystal's symmetry. For 107 bulk crystals with that warning, the HSE06 gaps were within 0.1 eV of VASP's. Its effect on the slabs is untested.", "warnings": ["Nothing tests whether the two crystals would react, or whether this interface could be grown. Other faces, endings or oxygen contents can give very different values."], "caution": "Some of these results are doubtful; see the notes after them.", "substrate": {"formula": "PbO", "space_group": "Pbcm", "lattice_lengths_A": [5.915, 5.502, 4.724], "face": "(100)", "cells_in_the_ending": 1, "outer_planes_before_relaxing": "Pb₂, O₂ at 0.6 Å, O₂ at 2.2 Å, Pb₂ at 2.7 Å", "hse06_gap_eV": 2.9, "spin_orbit_coupling_included": true, "bare_ionisation_energy_eV": 5.44, "bare_electron_affinity_eV": 2.54}, "film": {"formula": "BAs", "space_group": "F-43m", "lattice_lengths_A": [4.78, 4.78, 4.78], "face": "(110)", "cells_in_the_ending": 1, "outer_planes_before_relaxing": "BAs, BAs at 1.7 Å", "hse06_gap_eV": 1.75, "spin_orbit_coupling_included": true, "bare_ionisation_energy_eV": 5.32, "bare_electron_affinity_eV": 3.57}, "fit": "5 cells of BAs(110) on 3 of PbO(100), with [001] along [001], in 78.0 Å² and 236 atoms; the film is strained by −1.2% and −2.3% in the plane and +0.5% along its normal", "values": {"valence_offset_eV": 0.34, "conduction_offset_eV": -0.8, "work_of_separation_J_per_m2": 0.27, "shortest_distance_across_A": 3.48, "interface_dipole_eV": 0.22, "alignment": "straddling (type I), with the lower conduction edge in BAs and the higher valence edge in BAs"}, "standard_errors": {}, "definitions": {"valence_offset_eV": "The film's valence edge less the substrate's.", "conduction_offset_eV": "The film's conduction edge less the substrate's.", "work_of_separation_J_per_m2": "The energy to part the interface into two relaxed slabs, with the film still strained.", "shortest_distance_across_A": "The shortest distance between an atom of the substrate and one of the film.", "interface_dipole_eV": "How far joining raises the film's levels against the substrate's, from where a common vacuum level puts them."}, "search": ["the learned potential PET-MAD, with D3's dispersion, relaxed 32 placings, and has a work of separation of 0.34 J/m² for this one", "PbO ends, before relaxing and in one cell of its face, in Pb₂, O₂ at 0.6 Å, O₂ at 2.2 Å, Pb₂ at 2.7 Å", "BAs ends, before relaxing and in one cell of its face, in BAs, BAs at 1.7 Å"], "other_endings": [], "bonding": "shortest distance across 3.48 Å (As–Pb, the film's atom first); contacts within 1.17 times their covalent radii and 0.7 Å of both atoms' shortest: none", "structure": {"cell_A": [[4.724, 0.0, 0.0], [0.0, 16.507, 0.0], [0.0, 0.0, 60.48]], "symbols": "Pb Pb O O O O Pb Pb Pb Pb O O O O Pb Pb Pb Pb O O O O Pb Pb Pb Pb O O O O Pb Pb Pb Pb O O O O Pb Pb Pb Pb O O O O Pb Pb Pb Pb O O O O Pb Pb Pb Pb O O O O Pb Pb Pb Pb O O O O Pb Pb Pb Pb O O O O Pb Pb Pb Pb O O O O Pb Pb Pb Pb O O O O Pb Pb B As B As B As B As B As B As B As B As B As B As B As B As B As B As B As B As B As B As B As B As B As B As B As B As B As B As B As B As B As B As B As B As B As B As B As B As B As B As B As B As B As B As B As B As B As B As B As B As B As B As B As B As B As B As B As B As B As B As B As B As B As B As B As B As B As B As B As B As B As B As", "substrate_atoms": 96, "positions_from_the_learned_potential_A": [[3.55, 2.79, 7.11], [1.19, 5.42, 7.11], [3.56, 4.98, 7.67], [1.19, 3.23, 7.67], [1.19, 0.49, 9.26], [3.56, 2.22, 9.27], [1.2, 2.67, 9.83], [3.56, 0.04, 9.83], [3.54, 2.81, 13.04], [1.18, 5.44, 13.04], [3.54, 5.0, 13.61], [1.18, 3.25, 13.61], [1.18, 0.5, 15.2], [3.54, 2.25, 15.2], [1.18, 2.69, 15.77], [3.54, 0.06, 15.77], [3.54, 2.81, 18.95], [1.18, 5.44, 18.95], [3.54, 5.0, 19.52], [1.18, 3.25, 19.52], [1.18, 0.5, 21.12], [3.54, 2.25, 21.12], [1.18, 2.69, 21.69], [3.54, 0.06, 21.69], [3.51, 2.99, 24.95], [1.15, 5.64, 24.94], [3.53, 5.17, 25.51], [1.17, 3.45, 25.46], [1.16, 0.7, 27.14], [3.53, 2.44, 27.11], [1.15, 2.92, 27.65], [3.54, 0.26, 27.73], [3.55, 8.29, 7.11], [1.19, 10.92, 7.11], [3.56, 10.48, 7.67], [1.19, 8.73, 7.67], [1.19, 5.99, 9.26], [3.56, 7.73, 9.27], [1.2, 8.17, 9.83], [3.56, 5.54, 9.83], [3.54, 8.31, 13.04], [1.18, 10.95, 13.04], [3.54, 10.5, 13.61], [1.18, 8.76, 13.61], [1.18, 6.01, 15.2], [3.54, 7.75, 15.2], [1.18, 8.2, 15.77], [3.54, 5.56, 15.77], [3.54, 8.31, 18.95], [1.18, 10.95, 18.95], [3.54, 10.5, 19.52], [1.18, 8.76, 19.52], [1.18, 6.01, 21.12], [3.54, 7.75, 21.12], [1.18, 8.2, 21.69], [3.54, 5.56, 21.69], [3.52, 8.49, 24.86], [1.16, 11.15, 24.88], [3.54, 10.67, 25.43], [1.17, 8.96, 25.35], [1.16, 6.23, 27.08], [3.54, 7.97, 27.02], [1.15, 8.45, 27.56], [3.53, 5.8, 27.68], [3.55, 13.79, 7.11], [1.19, 16.42, 7.11], [3.56, 15.98, 7.67], [1.19, 14.24, 7.67], [1.19, 11.49, 9.26], [3.56, 13.23, 9.27], [1.2, 13.67, 9.83], [3.56, 11.04, 9.83], [3.54, 13.81, 13.04], [1.18, 16.45, 13.04], [3.54, 16.0, 13.61], [1.18, 14.26, 13.61], [1.18, 11.51, 15.2], [3.54, 13.25, 15.2], [1.18, 13.7, 15.77], [3.54, 11.06, 15.77], [3.54, 13.81, 18.95], [1.18, 16.45, 18.95], [3.54, 16.0, 19.52], [1.18, 14.26, 19.52], [1.18, 11.51, 21.12], [3.54, 13.25, 21.12], [1.18, 13.7, 21.69], [3.54, 11.06, 21.69], [3.52, 14.02, 24.92], [1.16, 0.16, 24.99], [3.54, 16.19, 25.55], [1.18, 14.46, 25.44], [1.16, 11.66, 27.03], [3.55, 13.41, 27.06], [1.16, 13.86, 27.61], [3.53, 11.22, 27.62], [4.24, 14.81, 52.82], [3.23, 13.16, 53.37], [2.16, 13.16, 51.51], [0.99, 14.81, 51.49], [4.53, 14.81, 49.77], [3.33, 13.16, 49.79], [2.17, 13.16, 48.1], [0.97, 14.81, 48.09], [4.53, 14.81, 46.4], [3.34, 13.16, 46.4], [2.17, 13.16, 44.7], [0.97, 14.81, 44.7], [4.53, 14.81, 43.0], [3.34, 13.16, 43.0], [2.17, 13.16, 41.3], [0.97, 14.81, 41.3], [4.53, 14.81, 39.6], [3.34, 13.16, 39.6], [2.17, 13.16, 37.9], [0.97, 14.81, 37.9], [4.53, 14.81, 36.2], [3.34, 13.16, 36.2], [2.17, 13.16, 34.52], [0.97, 14.81, 34.5], [4.52, 14.81, 32.8], [3.35, 13.16, 32.8], [1.89, 13.16, 31.45], [0.87, 14.81, 30.96], [4.24, 1.6, 52.82], [3.23, 16.46, 53.37], [2.16, 16.46, 51.51], [0.99, 1.6, 51.49], [4.53, 1.61, 49.77], [3.33, 16.46, 49.79], [2.17, 16.46, 48.1], [0.97, 1.61, 48.09], [4.53, 1.61, 46.4], [3.34, 16.46, 46.4], [2.17, 16.46, 44.7], [0.97, 1.61, 44.7], [4.53, 1.61, 43.0], [3.34, 16.46, 43.0], [2.17, 16.46, 41.3], [0.97, 1.61, 41.3], [4.53, 1.61, 39.6], [3.34, 16.46, 39.6], [2.17, 16.46, 37.9], [0.97, 1.61, 37.9], [4.53, 1.61, 36.2], [3.34, 16.46, 36.2], [2.16, 16.46, 34.52], [0.97, 1.61, 34.5], [4.52, 1.6, 32.79], [3.35, 16.46, 32.81], [1.89, 16.46, 31.45], [0.88, 1.6, 30.93], [4.24, 4.9, 52.82], [3.23, 3.25, 53.37], [2.16, 3.25, 51.51], [0.99, 4.91, 51.49], [4.53, 4.91, 49.77], [3.33, 3.26, 49.79], [2.17, 3.26, 48.1], [0.97, 4.91, 48.09], [4.53, 4.91, 46.4], [3.34, 3.26, 46.4], [2.17, 3.26, 44.7], [0.97, 4.91, 44.7], [4.53, 4.91, 43.0], [3.34, 3.26, 43.0], [2.17, 3.26, 41.3], [0.97, 4.91, 41.3], [4.53, 4.91, 39.6], [3.34, 3.26, 39.6], [2.17, 3.26, 37.9], [0.97, 4.91, 37.9], [4.53, 4.91, 36.2], [3.34, 3.26, 36.2], [2.17, 3.25, 34.52], [0.97, 4.9, 34.5], [4.53, 4.9, 32.79], [3.35, 3.26, 32.8], [1.89, 3.26, 31.45], [0.88, 4.91, 30.93], [4.24, 8.21, 52.82], [3.23, 6.56, 53.37], [2.16, 6.56, 51.51], [0.99, 8.21, 51.49], [4.53, 8.21, 49.77], [3.33, 6.56, 49.79], [2.17, 6.56, 48.1], [0.97, 8.21, 48.09], [4.53, 8.21, 46.4], [3.34, 6.56, 46.4], [2.17, 6.56, 44.7], [0.97, 8.21, 44.7], [4.53, 8.21, 43.0], [3.34, 6.56, 43.0], [2.17, 6.56, 41.3], [0.97, 8.21, 41.3], [4.53, 8.21, 39.6], [3.34, 6.56, 39.6], [2.17, 6.56, 37.9], [0.97, 8.21, 37.9], [4.53, 8.21, 36.2], [3.34, 6.56, 36.2], [2.16, 6.56, 34.52], [0.97, 8.21, 34.5], [4.52, 8.2, 32.8], [3.35, 6.55, 32.81], [1.89, 6.55, 31.46], [0.87, 8.2, 30.97], [4.24, 11.51, 52.82], [3.23, 9.86, 53.37], [2.16, 9.86, 51.51], [0.99, 11.51, 51.49], [4.53, 11.51, 49.77], [3.33, 9.86, 49.79], [2.17, 9.86, 48.1], [0.97, 11.51, 48.09], [4.53, 11.51, 46.4], [3.34, 9.86, 46.4], [2.17, 9.86, 44.7], [0.97, 11.51, 44.7], [4.53, 11.51, 43.0], [3.34, 9.86, 43.0], [2.17, 9.86, 41.3], [0.97, 11.51, 41.3], [4.53, 11.51, 39.6], [3.34, 9.86, 39.6], [2.17, 9.86, 37.9], [0.97, 11.51, 37.9], [4.53, 11.51, 36.2], [3.34, 9.86, 36.2], [2.16, 9.86, 34.52], [0.97, 11.51, 34.49], [4.53, 11.51, 32.78], [3.34, 9.86, 32.8], [1.89, 9.86, 31.44], [0.89, 11.51, 30.9]], "relaxed_positions_A": [[3.55, 2.79, 7.11], [1.19, 5.42, 7.11], [3.56, 4.98, 7.67], [1.19, 3.23, 7.67], [1.19, 0.49, 9.26], [3.56, 2.22, 9.27], [1.2, 2.67, 9.83], [3.56, 0.04, 9.83], [3.54, 2.81, 13.04], [1.18, 5.44, 13.04], [3.54, 5.0, 13.61], [1.18, 3.25, 13.61], [1.18, 0.5, 15.2], [3.54, 2.25, 15.2], [1.18, 2.69, 15.77], [3.54, 0.06, 15.77], [3.54, 2.81, 18.95], [1.18, 5.44, 18.95], [3.54, 5.0, 19.52], [1.18, 3.25, 19.52], [1.18, 0.5, 21.12], [3.54, 2.25, 21.12], [1.18, 2.69, 21.69], [3.54, 0.06, 21.69], [3.54, 2.98, 24.94], [1.17, 5.61, 24.92], [3.53, 5.16, 25.51], [1.17, 3.43, 25.48], [1.16, 0.69, 27.13], [3.54, 2.42, 27.1], [1.17, 2.9, 27.64], [3.53, 0.25, 27.7], [3.55, 8.29, 7.11], [1.19, 10.92, 7.11], [3.56, 10.48, 7.67], [1.19, 8.73, 7.67], [1.19, 5.99, 9.26], [3.56, 7.73, 9.27], [1.2, 8.17, 9.83], [3.56, 5.54, 9.83], [3.54, 8.31, 13.04], [1.18, 10.95, 13.04], [3.54, 10.5, 13.61], [1.18, 8.76, 13.61], [1.18, 6.01, 15.2], [3.54, 7.75, 15.2], [1.18, 8.2, 15.77], [3.54, 5.56, 15.77], [3.54, 8.31, 18.95], [1.18, 10.95, 18.95], [3.54, 10.5, 19.52], [1.18, 8.76, 19.52], [1.18, 6.01, 21.12], [3.54, 7.75, 21.12], [1.18, 8.2, 21.69], [3.54, 5.56, 21.69], [3.54, 8.49, 24.8], [1.17, 11.13, 24.82], [3.54, 10.66, 25.4], [1.17, 8.94, 25.33], [1.16, 6.22, 27.05], [3.54, 7.96, 26.97], [1.18, 8.44, 27.5], [3.53, 5.81, 27.64], [3.55, 13.79, 7.11], [1.19, 16.42, 7.11], [3.56, 15.98, 7.67], [1.19, 14.24, 7.67], [1.19, 11.49, 9.26], [3.56, 13.23, 9.27], [1.2, 13.67, 9.83], [3.56, 11.04, 9.83], [3.54, 13.81, 13.04], [1.18, 16.45, 13.04], [3.54, 16.0, 13.61], [1.18, 14.26, 13.61], [1.18, 11.51, 15.2], [3.54, 13.25, 15.2], [1.18, 13.7, 15.77], [3.54, 11.06, 15.77], [3.54, 13.81, 18.95], [1.18, 16.45, 18.95], [3.54, 16.0, 19.52], [1.18, 14.26, 19.52], [1.18, 11.51, 21.12], [3.54, 13.25, 21.12], [1.18, 13.7, 21.69], [3.54, 11.06, 21.69], [3.54, 14.02, 24.88], [1.17, 0.14, 24.97], [3.54, 16.18, 25.55], [1.18, 14.45, 25.44], [1.17, 11.64, 26.98], [3.55, 13.39, 27.02], [1.18, 13.82, 27.57], [3.54, 11.2, 27.56], [4.25, 14.81, 52.85], [3.24, 13.16, 53.4], [2.17, 13.16, 51.54], [0.99, 14.81, 51.52], [4.53, 14.81, 49.8], [3.34, 13.16, 49.83], [2.17, 13.16, 48.13], [0.98, 14.81, 48.12], [4.54, 14.81, 46.43], [3.34, 13.16, 46.43], [2.17, 13.16, 44.73], [0.98, 14.81, 44.73], [4.54, 14.81, 43.03], [3.34, 13.16, 43.03], [2.17, 13.16, 41.33], [0.98, 14.81, 41.33], [4.54, 14.81, 39.63], [3.34, 13.16, 39.63], [2.17, 13.16, 37.93], [0.98, 14.81, 37.93], [4.54, 14.81, 36.23], [3.34, 13.16, 36.23], [2.17, 13.16, 34.55], [0.97, 14.81, 34.53], [4.53, 14.81, 32.84], [3.35, 13.16, 32.83], [1.88, 13.17, 31.49], [0.85, 14.81, 30.96], [4.25, 1.6, 52.85], [3.24, 16.46, 53.4], [2.17, 16.46, 51.54], [0.99, 1.6, 51.52], [4.53, 1.6, 49.8], [3.34, 16.46, 49.83], [2.17, 16.46, 48.13], [0.98, 1.61, 48.12], [4.54, 1.6, 46.43], [3.34, 16.46, 46.43], [2.17, 16.46, 44.73], [0.98, 1.61, 44.73], [4.54, 1.6, 43.03], [3.34, 16.46, 43.03], [2.17, 16.46, 41.33], [0.98, 1.61, 41.33], [4.54, 1.6, 39.63], [3.34, 16.46, 39.63], [2.17, 16.46, 37.93], [0.98, 1.61, 37.93], [4.54, 1.6, 36.23], [3.34, 16.46, 36.23], [2.17, 16.46, 34.55], [0.97, 1.6, 34.52], [4.53, 1.6, 32.82], [3.35, 16.46, 32.83], [1.88, 16.46, 31.48], [0.86, 1.6, 30.94], [4.25, 4.9, 52.85], [3.24, 3.25, 53.4], [2.17, 3.25, 51.54], [0.99, 4.91, 51.52], [4.53, 4.91, 49.8], [3.34, 3.26, 49.83], [2.17, 3.26, 48.13], [0.98, 4.91, 48.12], [4.54, 4.91, 46.43], [3.34, 3.26, 46.43], [2.17, 3.26, 44.73], [0.98, 4.91, 44.73], [4.54, 4.91, 43.03], [3.34, 3.26, 43.03], [2.17, 3.26, 41.33], [0.98, 4.91, 41.33], [4.54, 4.91, 39.63], [3.34, 3.26, 39.63], [2.17, 3.26, 37.93], [0.98, 4.91, 37.93], [4.54, 4.91, 36.23], [3.34, 3.26, 36.23], [2.17, 3.26, 34.55], [0.97, 4.9, 34.52], [4.53, 4.9, 32.82], [3.35, 3.25, 32.83], [1.88, 3.25, 31.49], [0.87, 4.9, 30.93], [4.25, 8.21, 52.85], [3.24, 6.55, 53.4], [2.17, 6.56, 51.54], [0.99, 8.21, 51.52], [4.53, 8.21, 49.8], [3.34, 6.56, 49.83], [2.17, 6.56, 48.13], [0.98, 8.21, 48.12], [4.54, 8.21, 46.43], [3.34, 6.56, 46.43], [2.17, 6.56, 44.73], [0.98, 8.21, 44.73], [4.54, 8.21, 43.03], [3.34, 6.56, 43.03], [2.17, 6.56, 41.33], [0.98, 8.21, 41.33], [4.54, 8.21, 39.63], [3.34, 6.56, 39.63], [2.17, 6.56, 37.93], [0.98, 8.21, 37.93], [4.54, 8.21, 36.23], [3.34, 6.56, 36.23], [2.17, 6.55, 34.55], [0.97, 8.21, 34.53], [4.52, 8.2, 32.83], [3.35, 6.55, 32.83], [1.87, 6.55, 31.49], [0.85, 8.2, 30.96], [4.25, 11.51, 52.85], [3.24, 9.86, 53.4], [2.17, 9.86, 51.54], [0.99, 11.51, 51.52], [4.53, 11.51, 49.8], [3.34, 9.86, 49.83], [2.17, 9.86, 48.13], [0.98, 11.51, 48.12], [4.54, 11.51, 46.43], [3.34, 9.86, 46.43], [2.17, 9.86, 44.73], [0.98, 11.51, 44.73], [4.54, 11.51, 43.03], [3.34, 9.86, 43.03], [2.17, 9.86, 41.33], [0.98, 11.51, 41.33], [4.54, 11.51, 39.63], [3.34, 9.86, 39.63], [2.17, 9.86, 37.93], [0.98, 11.51, 37.93], [4.54, 11.51, 36.23], [3.34, 9.86, 36.23], [2.17, 9.86, 34.54], [0.97, 11.51, 34.52], [4.53, 11.51, 32.81], [3.35, 9.86, 32.83], [1.87, 9.86, 31.47], [0.88, 11.51, 30.92]], "largest_force_eV_per_A": 0.02}, "notes_on_the_results": {"warnings": ["Alone, the slab of BAs has states deep in its gap, as a face that isn't fully reconstructed does. Its bare levels, the dipole and the work may therefore be far from a real surface's."]}, "run_times": ["structure search with the learned potential PET-MAD and D3 (236 atoms): 585 s on 16 vCPUs (AMD EPYC).", "r²SCAN+rVV10 potentials and edges of a bulk crystal in our DFT code, 2 runs (2 to 8 atoms): 3 to 4 s each on 16 vCPUs (AMD EPYC).", "HSE06 band edges of a bulk crystal in our DFT code, 2 runs (2 to 8 atoms): 5 to 8 s each on 16 vCPUs (AMD EPYC, Intel Xeon).", "r²SCAN+rVV10 relaxation of a slab in our DFT code, 3 runs (96 to 236 atoms): 93 to 1,074 s each on 16 vCPUs (AMD EPYC).", "r²SCAN+rVV10 single point of a slab in our DFT code, 3 runs (96 to 236 atoms): 90 to 647 s each on 16 vCPUs (AMD EPYC)."]}